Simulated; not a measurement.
{"property": "local vibrational modes of a defect", "host": "β-Ga₂O₃", "formula": "Ga2O3", "defect": "Be on a site of Ga paired with Zn on a site of Ga", "symbol": "Be_Ga–Zn_Ga", "charge": "-1", "space_group_of_the_host": "C2/m", "series": ["Local modes of Be on a site of Ga paired with another defect, in β-Ga₂O₃", "Local modes of Be_Ga–Zn_Ga in β-Ga₂O₃, by charge", "Local modes of Be_Ga–Zn_Ga(-1) across hosts"], "method": "Every value is calculated by DFT, and not measured, in the plane-wave PAW program VASP 6.6.1, and is in the meta-GGA r²SCAN unless it's under another method's name. The cell has 80 sites, on the lattice of r²SCAN in our DFT code, with one mean-value k-point, a cutoff of 500 eV and the PAW files Be, Ga_d_GW, O_GW_new and Zn_GW. Its charge has a uniform background, and its forces no correction for that. Each run began with a rough one in PBEsol, from neutral atoms, whose mismatch in charge can set off a BRMIX warning there. The form and spin that it starts from were the lowest at this charge in HSE06, in a search of many sites, shapes and spins in our DFT code, on an earlier build, in which this charge is stable for some Fermi levels. That leaves out states whose carrier spreads into the host's bands. Such a search misses a lower form in about 4% of cases. r²SCAN relaxed that start, and moved the light atom (Be#1) by ±0.02 Å along three axes. The other force constants began as the perfect supercell's in r²SCAN, with guessed springs for new bonds. Those that a local mode needs were then calculated, by further moves along it, until at least 95% of it lay along calculated moves. That analysis is by our own code. To compare methods, the screened hybrid HSE06 and the GGAs PBEsol and RPBE were each set to relax the defect in that cell, and to move one light atom there along its stiffest axis. All keep that one lattice. Each method's own would change its values. There is no dispersion term, spin–orbit coupling, temperature or zero-point expansion of the lattice.", "lab_check": "For modes of heavier atoms, r²SCAN passed a check against 45 measured lines in semiconductors, with none in an oxide. It found no mode for one. Its harmonic values of the rest were 2.0% off on average and 9% at worst, and its changes between defects in one host were 8% off, with the right sign in 269 of the 270 that were over 3%. HSE06 was about 2% off, and PBEsol and RPBE 3 to 4% too low. Over both H and heavier atoms, 45 isotope shifts were 4.6% off. Most of the measured lines were read in abstracts, reviews and tables, and no mode in a gap of the host's bands was among them.", "known_error": "In 95 defects in oxides, nitrides and other crystals with wide gaps, a cell of about twice this size changed local modes by 0.5% on average and 2.6% at most, but for one that relaxed otherwise. A 2×2×2 k-mesh changed those of about 120 defects by 0.2% on average and 3% at most. Harder PAW files at 950 eV changed 115 defects' modes by 0.5% on average and 7% at most. Moving every atom changed three defects' by at most 0.2%. A mode near a band's edge can count as local in one cell and not in another, and one can be missed if it's weakly localised, above all in a gap, or if it lies mostly on a displaced neighbour. Under 1,000 cm⁻¹ HSE06's values, which come from its forces, are now and then rough. ", "definitions": "A local mode here lies outside the perfect crystal's phonon bands (over 1% above their top, or in a gap and 2.5% clear of them), and has at least 30% of its kinetic energy on the light atoms and their neighbours. The defect's other atoms may have modes of their own, which are given apart, and only where they were calculated and lie over 2% above the bands. The point group is that of the atoms within about 3 Å of the defect, to 0.05 Å. Modes that it makes degenerate are given as one, at their mean, since the cell's shape and its k-points can split them, and can lower the point group too. Wavenumbers are harmonic unless they're called anharmonic, and are for each element's commonest isotope. Whether a mode shows in infrared absorption or Raman scattering isn't calculated. A light atom's force constants and own wavenumbers are with every other atom held, along its three principal axes, and aren't lines of a spectrum. Its quartiles are those of the wavenumbers among which its kinetic energy along that axis is shared once all atoms move. Inside the host's bands these are rough, since they rest mostly on the perfect crystal's force constants, and are no sharp lines. A small v is a vacancy.", "structure_in_r²SCAN": {"shape": "One Be lies on a 4-fold site of Ga, with 4 O at 1.62 to 1.78 Å. One Zn lies on a 6-fold site of Ga, with 6 O at 1.98 to 2.18 Å. Those two atoms are 3.46 Å apart.", "point_group": "C1", "atoms_Å": {"Be#1": "0.000 0.000 0.000", "O#2": "0.887 1.350 0.130", "O#3": "0.867 -1.382 0.077", "O#4": "-1.310 -0.015 1.070", "O#5": "-0.493 0.067 -1.709", "Zn#6": "-0.172 -1.562 -3.083"}, "largest_force_left_eV/Å": 0.005}, "electrons_in_r²SCAN": {"net_spin_μB": 1, "moments_in_the_atoms'_spheres_μB": {"O#5": 0.7}, "least_gap_within_one_spin_at_the_k_point_eV": 0.69, "energies_of_other_net_spins_above_it_unrelaxed_eV": {"3 μB": 3.9}}, "top_of_the_host's_phonon_bands_in_r²SCAN": "809 cm⁻¹, from the force constants of a perfect cell of 170 sites. Those lack the long-range field of the longest longitudinal optical waves, which may lie higher, or in a gap. Without that field a gap among the optical bands can also close, and a mode in it then isn't listed.", "local_modes": "In r²SCAN none was found about Be#1, whose motion is shared among the host's own modes, or only weakly localised.", "light_atoms_in_r²SCAN": [{"atom": "Be#1", "neighbours_Å": {"O#2": 1.621, "O#3": 1.633, "O#4": 1.691, "O#5": 1.78}, "principal_axes": [{"axis": "0.07 0.99 0.08", "force_constant_eV/Å²": 15.8, "own_wavenumber_cm⁻¹": 690, "quartiles_cm⁻¹": [540, 780, 780]}, {"axis": "0.99 -0.06 -0.12", "force_constant_eV/Å²": 11.7, "own_wavenumber_cm⁻¹": 595, "quartiles_cm⁻¹": [460, 620, 690]}, {"axis": "-0.12 0.08 -0.99", "force_constant_eV/Å²": 7.06, "own_wavenumber_cm⁻¹": 462, "quartiles_cm⁻¹": [390, 490, 490]}]}], "own_wavenumber_of_Be#1_along_its_stiffest_axis": {"by_method_cm⁻¹": {"r²SCAN": 690, "HSE06": 718, "PBEsol": 615, "RPBE": 667, "r²SCAN on a shifted 2×2×2 k-mesh": 690}, "methods'_range_as_%_of_their_mean": 15.3}, "bonds_by_method_Å": {"mean from Be#1 to O#2 and O#3": {"r²SCAN": 1.627, "HSE06": 1.623, "PBEsol": 1.653, "RPBE": 1.641, "r²SCAN on a shifted 2×2×2 k-mesh": 1.627}}, "host_crystal": {"primitive_cell_Å": ["0.0000 3.0398 0.0000", "-1.3888 0.0000 5.6410", "6.1283 -1.5199 0.0022"], "supercell_matrices": {"80 sites": [[-1, 1, -1], [2, 0, -1], [-3, -1, -1]]}}, "run_times": ["r²SCAN relaxation, force constants and local modes, in VASP, in the small cell (80 atoms): 4,336 s on 16 vCPUs (Intel Xeon).", "HSE06 relaxation and displacements, in VASP, in the small cell (80 atoms): 6,322 s on 32 vCPUs (AMD EPYC).", "PBEsol relaxation and displacements, in VASP, in the small cell (80 atoms): 1,544 s on 16 vCPUs (AMD EPYC).", "RPBE relaxation and displacements, in VASP, in the small cell (80 atoms): 1,551 s on 16 vCPUs (AMD EPYC).", "r²SCAN relaxation and displacements, in VASP, in the small cell, on a 2×2×2 k-mesh (80 atoms): 1,133 s on 32 vCPUs (AMD EPYC).", "r²SCAN single point at another spin, in VASP, in the small cell (80 atoms): 390 s on 16 vCPUs (AMD EPYC)."]}